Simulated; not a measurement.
{"material": "P6₃/mmc Ru(10-10) on R-3m KBiS₂(10-14)", "family": "metals on semiconductors and insulators", "design": {"substrate": "KBiS2", "film": "Ru", "fit": 1}, "method": "One abrupt interface between two stoichiometric slabs in vacuum, at 0 K, with the film strained to the substrate. Indices are on the axes of each space group's standard setting. Each crystal was relaxed beforehand in r²SCAN+rVV10 in VASP. The learned potential PET-MAD ranked its faces and endings, and with D3 chose the arrangement, and but for magnetic metals and some other magnets set the film's thinning and inner displacements and each slab's far face, which DFT holds as they are. r²SCAN+rVV10 in our DFT code (PAW, 480 eV, dipole correction) relaxed up to 6 Å on each side of the interface, and the same atoms of each slab alone, for up to three pairs of endings. The values are those of the pair with the highest work of separation less the cost of its two cuts, which is the potential's less what the bare slabs gain in DFT. Band edges are those of the unstrained bulk crystals in HSE06, plus any spin–orbit shift, lined up by the atoms' potentials in each slab's middle, and followed to the interface along any field there. The spin–orbit shifts of KBiS₂ are HSE06's own, on that build. They're how far the whole zone's edges move, against the mean potential, when the coupling is turned on.", "check_against_measurements": {"summary": "The barriers were compared with published measurements on 249 pairs, whatever face was measured and with a pair's two barriers related by its measured gap, and were 0.45 eV off for electrons and 0.53 for holes (root mean square), with the largest misses on wide gaps. Their differences between two substrates under one metal beat predicting none, though for electrons only narrowly without the gaps of over 5 eV, but those between two metals on one substrate didn't: they were 0.44 eV off against 0.38, though 70% of those measured at 0.2 eV or more had the right sign. The works were compared with those of 62 pairs, mostly from liquid drops on ceramics or glass and then raised by 28% (the median by which the solid metals' calculated surface energies exceed their liquids' measured surface tensions), and were 0.76 J/m² too high on average, most of all on nitrides, SiC and diamond, and their differences were worse than predicting none (1.04 against 0.54 J/m²). The dipole is unchecked. Where two metals' barriers were calculated to differ by 0.65 eV or more, the measured difference was typically a third of that, so a ranking of metals is the calculation's, and may not hold in real contacts. The 25 electron barriers that were calculated at 0.6 eV or less, with 1.5 eV or more for holes, were 0.5 eV too low on average. About a fifth of the library was added after this comparison: most of its magnets, ordered alloys and semimetals, every crystal of over 24 atoms, and those with Pr, Nd or a noble gas. Eleven electron barriers with those metals, seven of them Cr's, were then 0.77 eV off, or 0.43 without Cr on BN, which was 2.2 eV too low. Three more were stopped unfinished.", "properties": {"electron barrier": {"bar": "missed, with an error in a change of substrate of 0.63 eV, against a bar of 0.40 and 1.31 for predicting no change", "least_change_taken_as_resolved": "0.65 eV"}, "hole barrier": {"bar": "missed, with an error in a change of substrate of 0.80 eV, against a bar of 0.40 and 1.71 for predicting no change", "least_change_taken_as_resolved": "0.8 eV"}}, "failed": {"a barrier's change between two metals on one substrate": "an error of 0.44 eV, against a bar of 0.40 and 0.38 for predicting no change", "work of separation": "an error in a change of 1.04 J/m², against a bar of 0.45 and 0.54 for predicting no change"}}, "known_limit": "Against measurements of liquid metals on crystals with a gap, this method's works of separation did worse than predicting no change. They are those of ideal, clean faces, and can be many times the measured ones, above all on diamond, SiC and nitrides. Our DFT code often warns that a k-mesh, which is shifted off Γ, lacks the crystal's symmetry. For 107 bulk crystals with that warning, the HSE06 gaps were within 0.1 eV of VASP's. Its effect on the slabs is untested.", "warnings": ["Nothing tests how far the two crystals would react in time, or whether this interface could be grown. Other faces, endings or oxygen contents can give very different values."], "caution": "Some of these results are doubtful; see the notes after them.", "substrate": {"formula": "KBiS2", "space_group": "R-3m", "lattice_lengths_A": [4.108, 4.108, 22.064], "face": "(10-14)", "cells_in_the_ending": 1, "outer_planes_before_relaxing": "KBiS₂, KBiS₂ at 3.1 Å", "on_the_relaxed_bare_face": "each element's outermost atom lies at a depth of 0.0 Å for K, 0.1 Å for S and 0.3 Å for Bi", "hse06_gap_eV": 1.55, "r2scan_rvv10_gap_without_spin_orbit_coupling_eV": 1.78, "spin_orbit_coupling_included": true, "bare_ionisation_energy_eV": 5.11, "bare_electron_affinity_eV": 3.56}, "film": {"formula": "Ru", "space_group": "P6_3/mmc", "lattice_lengths_A": [2.699, 2.699, 4.267], "face": "(10-10)", "cells_in_the_ending": 1, "outer_planes_before_relaxing": "Ru, Ru at 0.8 Å, Ru at 2.3 Å", "note": "The lattice lengths are the unstrained crystal's, and the bare levels the strained film's.", "bare_work_function_eV": 4.81}, "fit": "6 cells of Ru(10-10) on 2 of KBiS₂(10-14), with [1-210] along [1-210], in 71.9 Å² and 116 atoms; the film is strained by +2.5% and +1.5% in the plane and −1.0% along its normal", "values": {"electron_barrier_eV": null, "hole_barrier_eV": null, "work_of_separation_J_per_m2": 2.34, "shortest_distance_across_A": 2.26, "interface_dipole_eV": null}, "standard_errors": {"electron_barrier_eV": null, "hole_barrier_eV": null, "interface_dipole_eV": null}, "definitions": {"electron_barrier_eV": "The substrate's conduction edge less the Fermi level.", "hole_barrier_eV": "The Fermi level less the substrate's valence edge.", "work_of_separation_J_per_m2": "The energy to part the interface into two relaxed slabs, with the film still strained.", "shortest_distance_across_A": "The shortest distance between an atom of the substrate and one of the film.", "interface_dipole_eV": "How far joining raises the film's levels against the substrate's, from where a common vacuum level puts them.", "standard_errors": "Rough allowances for tied endings, a field in a slab, charge in r²SCAN's bands or a semimetal's gap on the k-mesh. They aren't statistical, and leave out the method's own error."}, "search": ["the learned potential PET-MAD, with D3's dispersion, relaxed 32 placings, and has a work of separation of 2.33 J/m² for this one", "KBiS₂ ends, before relaxing and in one cell of its face, in KBiS₂, KBiS₂ at 3.1 Å", "Ru ends, before relaxing and in one cell of its face, in Ru, Ru at 0.8 Å, Ru at 2.3 Å"], "other_endings": [], "bonding": "shortest distance across 2.26 Å (Ru–S, the film's atom first); contacts within 1.17 times their covalent radii and 0.7 Å of both atoms' shortest: Ru–S 9.7 per nm² at 2.26–2.40 Å, Ru–Bi 11.1 per nm² at 2.75–3.25 Å, Ru–K 2.8 per nm² at 3.46 Å", "structure": {"cell_A": [[8.216, 0.0, 0.0], [0.0, 8.752, 0.0], [0.0, 0.0, 44.8]], "symbols": "S K Bi S S K Bi S S K Bi S S K Bi S S K Bi S S K Bi S S K Bi S S K Bi S S K Bi S S K Bi S S K Bi S S K Bi S S K Bi S S K Bi S Ru Ru Ru Ru Ru Ru Ru Ru Ru Ru Ru Ru Ru Ru Ru Ru Ru Ru Ru Ru Ru Ru Ru Ru Ru Ru Ru Ru Ru Ru Ru Ru Ru Ru Ru Ru Ru Ru Ru Ru Ru Ru Ru Ru Ru Ru Ru Ru Ru Ru Ru Ru Ru Ru Ru Ru Ru Ru Ru Ru", "substrate_atoms": 56, "positions_from_the_learned_potential_A": [[2.05, 8.37, 7.34], [4.11, 5.93, 7.23], [4.1, 1.42, 7.53], [2.06, 3.55, 7.58], [4.11, 1.49, 10.14], [2.06, 7.83, 10.39], [2.06, 3.57, 10.26], [4.11, 5.46, 10.48], [2.05, 3.45, 13.24], [4.11, 1.04, 13.38], [4.11, 5.41, 13.38], [2.05, 7.38, 13.52], [4.11, 5.38, 16.23], [2.05, 2.97, 16.37], [2.05, 7.34, 16.37], [4.11, 0.56, 16.51], [2.05, 7.31, 19.22], [4.11, 4.9, 19.36], [4.11, 0.52, 19.36], [2.05, 2.49, 19.5], [4.11, 0.5, 22.12], [2.06, 6.79, 22.38], [2.04, 2.62, 22.21], [4.13, 4.4, 22.33], [2.07, 3.09, 25.46], [0.34, 0.5, 25.2], [8.14, 4.88, 25.9], [2.07, 6.72, 25.53], [6.16, 8.37, 7.34], [0.0, 5.93, 7.23], [8.21, 1.42, 7.53], [6.16, 3.55, 7.58], [0.0, 1.49, 10.14], [6.17, 7.83, 10.39], [6.16, 3.57, 10.26], [0.0, 5.46, 10.48], [6.16, 3.45, 13.24], [8.22, 1.04, 13.38], [8.22, 5.41, 13.38], [6.16, 7.38, 13.52], [8.22, 5.38, 16.23], [6.16, 2.97, 16.37], [6.16, 7.34, 16.37], [8.22, 0.56, 16.51], [6.16, 7.31, 19.22], [8.22, 4.9, 19.36], [8.22, 0.52, 19.36], [6.16, 2.49, 19.5], [0.01, 0.5, 22.12], [6.17, 6.83, 22.58], [6.15, 2.57, 22.16], [8.2, 4.4, 22.33], [6.18, 1.75, 26.37], [3.8, 0.5, 25.19], [4.22, 4.88, 25.9], [6.17, 7.25, 25.84], [0.71, 0.63, 37.57], [7.55, 2.81, 36.94], [7.55, 0.63, 35.42], [6.18, 2.81, 34.67], [0.71, 0.63, 33.08], [7.55, 2.81, 32.35], [7.55, 0.63, 30.77], [6.18, 2.83, 30.05], [0.73, 0.61, 28.53], [7.54, 2.87, 27.84], [0.71, 5.0, 37.57], [7.55, 7.19, 36.94], [7.55, 5.01, 35.42], [6.18, 7.19, 34.67], [0.71, 5.0, 33.08], [7.55, 7.2, 32.34], [7.55, 5.01, 30.78], [6.18, 7.21, 29.99], [0.74, 5.01, 28.54], [7.52, 7.15, 27.78], [3.44, 0.63, 37.57], [2.08, 2.81, 36.94], [2.07, 0.63, 35.42], [0.71, 2.81, 34.67], [3.44, 0.63, 33.08], [2.07, 2.81, 32.37], [2.07, 0.62, 30.78], [0.72, 2.82, 30.03], [3.42, 0.61, 28.53], [2.07, 2.7, 27.77], [3.44, 5.0, 37.57], [2.08, 7.19, 36.94], [2.07, 5.01, 35.42], [0.71, 7.19, 34.67], [3.44, 5.0, 33.08], [2.07, 7.2, 32.37], [2.07, 5.01, 30.82], [0.72, 7.18, 30.03], [3.41, 5.01, 28.54], [2.07, 7.29, 27.76], [6.18, 0.63, 37.57], [4.82, 2.81, 36.94], [4.81, 0.63, 35.42], [3.44, 2.81, 34.67], [6.18, 0.63, 33.08], [4.81, 2.81, 32.35], [4.81, 0.63, 30.77], [3.42, 2.82, 30.04], [6.18, 0.63, 28.49], [4.82, 2.87, 27.84], [6.18, 5.0, 37.57], [4.82, 7.19, 36.94], [4.81, 5.01, 35.42], [3.44, 7.19, 34.67], [6.18, 5.0, 33.08], [4.82, 7.2, 32.34], [4.81, 5.01, 30.78], [3.42, 7.18, 30.04], [6.18, 5.01, 28.54], [4.83, 7.15, 27.78]], "relaxed_positions_A": [[2.05, 8.37, 7.34], [4.11, 5.93, 7.23], [4.1, 1.42, 7.53], [2.06, 3.55, 7.58], [4.11, 1.49, 10.14], [2.06, 7.83, 10.39], [2.06, 3.57, 10.26], [4.11, 5.46, 10.48], [2.05, 3.45, 13.24], [4.11, 1.04, 13.38], [4.11, 5.41, 13.38], [2.05, 7.38, 13.52], [4.11, 5.38, 16.23], [2.05, 2.97, 16.37], [2.05, 7.34, 16.37], [4.11, 0.56, 16.51], [2.05, 7.31, 19.22], [4.11, 4.9, 19.36], [4.11, 0.52, 19.36], [2.05, 2.49, 19.5], [4.12, 0.48, 22.1], [2.06, 6.79, 22.38], [2.06, 2.63, 22.21], [4.12, 4.37, 22.33], [2.07, 3.1, 25.47], [0.32, 0.55, 25.13], [8.09, 4.86, 25.95], [2.07, 6.8, 25.54], [6.16, 8.37, 7.34], [0.0, 5.93, 7.23], [8.21, 1.42, 7.53], [6.16, 3.55, 7.58], [0.0, 1.49, 10.14], [6.17, 7.83, 10.39], [6.16, 3.57, 10.26], [0.0, 5.46, 10.48], [6.16, 3.45, 13.24], [8.22, 1.04, 13.38], [8.22, 5.41, 13.38], [6.16, 7.38, 13.52], [8.22, 5.38, 16.23], [6.16, 2.97, 16.37], [6.16, 7.34, 16.37], [8.22, 0.56, 16.51], [6.16, 7.31, 19.22], [8.22, 4.9, 19.36], [8.22, 0.52, 19.36], [6.16, 2.49, 19.5], [-0.01, 0.48, 22.1], [6.16, 6.82, 22.57], [6.16, 2.53, 22.16], [8.2, 4.37, 22.33], [6.18, 1.75, 26.4], [3.82, 0.55, 25.14], [4.27, 4.86, 25.95], [6.18, 7.32, 25.92], [0.7, 0.63, 37.6], [7.55, 2.82, 36.97], [7.55, 0.63, 35.45], [6.18, 2.82, 34.7], [0.7, 0.63, 33.11], [7.55, 2.82, 32.38], [7.55, 0.63, 30.8], [6.18, 2.82, 30.09], [0.73, 0.61, 28.57], [7.52, 2.87, 27.86], [0.7, 5.0, 37.6], [7.55, 7.19, 36.97], [7.55, 5.01, 35.45], [6.18, 7.19, 34.7], [0.7, 5.01, 33.11], [7.55, 7.2, 32.37], [7.56, 5.01, 30.81], [6.18, 7.21, 30.03], [0.74, 5.02, 28.56], [7.52, 7.18, 27.8], [3.44, 0.63, 37.6], [2.07, 2.82, 36.97], [2.07, 0.63, 35.45], [0.7, 2.82, 34.7], [3.44, 0.63, 33.11], [2.07, 2.82, 32.39], [2.07, 0.63, 30.81], [0.72, 2.81, 30.06], [3.41, 0.61, 28.57], [2.07, 2.71, 27.77], [3.44, 5.0, 37.6], [2.07, 7.19, 36.97], [2.07, 5.01, 35.45], [0.7, 7.19, 34.7], [3.44, 5.01, 33.11], [2.07, 7.2, 32.39], [2.07, 5.01, 30.83], [0.72, 7.18, 30.07], [3.4, 5.02, 28.56], [2.07, 7.29, 27.74], [6.18, 0.63, 37.6], [4.81, 2.82, 36.97], [4.81, 0.63, 35.45], [3.44, 2.82, 34.7], [6.18, 0.63, 33.11], [4.81, 2.82, 32.38], [4.81, 0.63, 30.8], [3.42, 2.81, 30.06], [6.18, 0.65, 28.52], [4.83, 2.87, 27.86], [6.18, 5.0, 37.6], [4.81, 7.19, 36.97], [4.81, 5.01, 35.45], [3.44, 7.19, 34.7], [6.18, 5.01, 33.11], [4.81, 7.2, 32.37], [4.8, 5.01, 30.81], [3.42, 7.18, 30.07], [6.18, 5.0, 28.57], [4.83, 7.18, 27.8]], "largest_force_eV_per_A": 0.035}, "notes_on_the_results": {"warnings": ["The slab of KBiS₂ carries a field. The values are less sure for that.", "The joined cell has rearranged, moving an atom of S in KBiS₂ by 1.4 Å, and another search could end elsewhere.", "The comparison with measurements had no search of the whole zone, and took every spin–orbit shift from r²SCAN, so it doesn't test how the edges of KBiS₂ are found here."], "why_null": "Values of electron_barrier_eV, hole_barrier_eV and interface_dipole_eV that aren't known to be sound are left out."}, "run_times": ["structure search with the learned potential PET-MAD and D3 (116 atoms): 173 s on 16 vCPUs (Intel Xeon).", "r²SCAN+rVV10 potentials and edges of a bulk crystal in our DFT code (4 atoms): 5 s on 16 vCPUs (AMD EPYC).", "HSE06 band edges of a bulk crystal in our DFT code (4 atoms): 7 s on 16 vCPUs (AMD EPYC).", "r²SCAN+rVV10 relaxation of a slab in our DFT code, 3 runs (56 to 116 atoms): 39 to 211 s each on 16 vCPUs (AMD EPYC).", "r²SCAN+rVV10 single point of a slab in our DFT code, 3 runs (56 to 116 atoms): 59 to 171 s each on 16 vCPUs (AMD EPYC).", "HSE06 band edges of KBiS₂, at listed points and over the zone, in our DFT code (4 atoms): 15 s on 16 vCPUs (AMD EPYC).", "HSE06 band edges of KBiS₂ over the zone, without and with spin–orbit coupling, each started from r²SCAN, in our DFT code (4 atoms): 42 s on 16 vCPUs (Intel Xeon)."]}